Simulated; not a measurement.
{"reaction": "Pt(CH3)I(CO)2 + HI → PtI2(CO)2 + CH4", "what": "Protolysis in the gas: the I of HI takes the place of CH3 on Pt, and that leaves with its H.", "about": "One reaction of two uncharged molecules in the gas. The first is a precursor for atomic layer or chemical vapour deposition, a fragment of one or the product of its earlier exchanges, and the other a co-reactant, etchant, by-product or radical that it may meet. Such reactions run where doses overlap, and are only analogues of those on a surface. The reaction was listed by rule, so the same pair may react faster in another way, and its molecules may never have been made. Each is taken as a monomer, though some, such as BH3 and many of Al's, dimerise. Formulas show which atoms are joined, and no multiple bonds.", "method": {"program": "PySCF 2.15.1, in Gaussian basis sets with density fitting. Elements beyond Kr have scalar-relativistic core potentials, and lighter ones no relativity.", "search": "The learned potential OrbMol-v2 searched each molecule's shapes, conformers and spins. It sought the path from random guesses with the bonds half made, and by drawing the free molecules together, and followed each saddle down on both sides. Isomers of one complex are taken to interconvert freely.", "structures": "The lowest few forms of each molecule and the lowest path's saddles were relaxed in ωB97X-D3(BJ), in def2-TZVP with def2-SVP on C and H. So were that path's intermediates, and the reactants' complex and the deepest one where the potential binds them by over 34 kJ/mol, in one whole spin. That functional also gave the harmonic vibrations (by finite differences), the dipoles, the Mayer bond orders and the Hirshfeld charges, whose free atoms are spherical, spin-restricted Hartree–Fock ones.", "energies": "Single points on those structures in def2-TZVPD, with no counterpoise correction. ωB97M-V is the main method, and each molecule has the spin that is lowest in it. Open shells are unrestricted, and so is a singlet saddle, pair's complex or molecule with a partly filled d shell, where ωB97X-D3(BJ) finds that lower. Those states were tested for stability only in that functional, from which the others start. The d⁰ molecules of Cr, Ru and Os were tested too, unless a doubt says otherwise, but are taken as open shells only where all four functionals prefer that by 8 kJ/mol or more, since exact exchange favours it. Other singlet molecules are restricted and untested. r²SCAN has no exact exchange, and usually puts barriers too low. Spin–orbit coupling is left out, but for the levels of free O, OH and halogen atoms, which are from separate first-order PBE0 runs in our DFT code.", "CCSD(T)": "On restricted Hartree–Fock orbitals with a frozen core, in def2-TZVPP, plus MP2's change on going to def2-QZVPP. It isn't extrapolated to a complete basis. Transition metals' outer s and p shells, and the d shells of Ga to Br and In to I, are correlated in these valence bases with no counterpoise correction, which overbinds their saddles and complexes (by up to 26 kJ/mol, or 39%, in a few tests in MP2).", "thermal_terms": "Ideal gases at 1 bar, of rigid rotors with unscaled harmonic vibrations, each in one conformer. The entropy of modes under about 100 cm⁻¹ is damped by Grimme's formula. All the methods share these terms.", "rates": "Transition-state theory from the free reactants over each saddle, with Eckart's tunnelling. That is in series with their meeting, as hard spheres 5 Å across, and with the products' parting, by detailed balance with such a meeting (or for a single product, with its falling apart at kT/h). They're forward rates, in the limit of high pressure, with any complex in a steady state. An error of 10 kJ/mol changes one eightfold at 300 °C. The shared entropies' error can be tenfold too, and isn't in the spread."}, "known_errors": ["Against measurements on small molecules, ωB97M-V missed three of our five marks. Its reaction enthalpies are off by 7 kJ/mol on average (8%) in 27 cases with no transition metal, which passed, and by 20 (24%) in 14 with one, which missed. Its 16 rates of abstraction are off threefold on average, which passed. Its 12 other rates are off twentyfold, and their changes between like cases by 106%, which missed. The worst are its only two of transition metals: Ti(NMe2)4 with NH3 is ten million times too slow, for no known reason, and Fe(CO)4 with H2, which changes spin, 20,000 times too fast. Its 20 activation energies are off by 7 kJ/mol (42%), which missed. In that order CCSD(T), which lacks that Ti case, is off by 6%, 16%, elevenfold, eightfold and 21%. Four more cases have no calculated rate. Nearly all the rates are of silanes and germanes, and none is of Mo, W, Ru, Rh or Ir, nor of an exchange between centres, a silylation, an addition to an oxo or a transfer of O.", "In 47 random cases with a rate, most of them small, a separate search from other random starts gave one over ten times higher in 1 (2%), by 300,000 times, and over ten times lower in 2.", "DFT refines only the potential's lowest saddle for a stage, unless that fails. "], "molecules": {"Pt(CH3)I(CO)2": {"spin": "singlet", "reacting_bonds": ["Pt–C 2.08 Å, order 0.87"], "charges_e": ["Pt +0.26"], "dipole_D": 3.72, "symmetry_number": 1}, "HI": {"spin": "singlet", "reacting_bonds": ["H–I 1.61 Å, order 0.99"], "dipole_D": 0.51, "symmetry_number": 1}, "PtI2(CO)2": {"spin": "singlet", "reacting_bonds": ["Pt–I 2.59 Å, order 0.78"], "charges_e": ["Pt +0.19"], "dipole_D": 0.0, "symmetry_number": 4}, "CH4": {"spin": "singlet", "reacting_bonds": ["H–C 1.10 Å, order 1.00"], "dipole_D": 0.0, "symmetry_number": 12}}, "reaction_enthalpy_at_298_K_kJ_mol": {"ωB97M-V": -122.3, "PW6B95-D3(BJ)": -128.9, "PBE0-D3(BJ)": -122.1, "r²SCAN-D4": -114.2, "CCSD(T)": -119.0, "range": "14.7 kJ/mol, 12% of their mean size", "signs": "agree"}, "of_which_zero_point_kJ_mol": 8.3, "reaction_entropy_at_298_K_J_mol_K": -21.3, "ωB97M-V_reaction_free_energy_at_1_bar_kJ_mol": {"100 °C": -114.0, "200 °C": -111.2, "300 °C": -108.1, "400 °C": -104.8}, "paths": [{"whole_spin": "singlet", "tries": 240, "path": "The lowest found. A lower one may exist.", "stages": [{"saddle_between": "the reactants' complex and the products' complex, by descents in DFT", "imaginary_mode_cm-1": "1045i", "enthalpy_over_the_free_reactants_at_298_K_kJ_mol": {"ωB97M-V": 94.4, "PW6B95-D3(BJ)": 86.8, "PBE0-D3(BJ)": 74.7, "r²SCAN-D4": 75.1, "CCSD(T)": 87.9, "range": "19.7 kJ/mol, 24% of their mean size", "signs": "agree"}, "of_which_zero_point_kJ_mol": -0.3, "entropy_at_298_K_J_mol_K": -141.0, "parting": ["Pt–C 2.24 Å, order 0.57", "H–I 2.04 Å, order 0.48"], "forming": ["Pt–I 2.95 Å, order 0.29", "H–C 1.44 Å, order 0.35"], "other_bonds_between_the_two": ["Pt–H 1.75 Å, order 0.22"], "charge_on_the_first_reactants_atoms_e": 0.27, "structure_Å": "Pt 0.00 0.00 0.00; C 1.26 -1.83 -0.28; H 1.32 -2.24 -1.30; H 2.20 -1.32 -0.04; H 1.11 -2.65 0.43; C -0.02 -0.22 1.93; O -0.06 -0.35 3.05; C 0.45 0.67 -1.77; O 0.69 1.06 -2.80; I -1.17 2.29 0.40; I -2.18 -1.85 -0.72; H -0.16 -1.69 -0.43"}]}], "rates": {"°C": [100, 200, 300, 400], "log10_rate_constant_cm3_per_molecule_and_s": {"ωB97M-V": [-26.8, -24.0, -22.2, -20.9], "PW6B95-D3(BJ)": [-25.7, -23.2, -21.5, -20.3], "PBE0-D3(BJ)": [-24.0, -21.8, -20.4, -19.4], "r²SCAN-D4": [-24.1, -21.9, -20.4, -19.4], "CCSD(T)": [-25.8, -23.3, -21.6, -20.4], "range": [2.8, 2.2, 1.8, 1.5]}, "ωB97M-V_log10_chance_per_collision": [-17.1, -14.4, -12.6, -11.4], "ωB97M-V_limited_at_300_°C_by": "a saddle", "ωB97M-V_tunnelling_factor_at_the_highest_saddle": [2.2, 1.6, 1.4, 1.2]}, "run_times": ["search over shapes, conformers and spins, with the learned potential OrbMol-v2, 4 runs (2 to 10 atoms): 7 to 35 s each on 4 vCPUs (AMD EPYC, Intel Xeon).", "ωB97X-D3(BJ) relaxations and vibrations, and single points in four functionals, in PySCF (10 atoms): 604 s on 8 vCPUs (Intel Xeon).", "ωB97X-D3(BJ) relaxations and vibrations, and single points in four functionals, in PySCF, 2 runs (2 to 5 atoms): 11 to 15 s each on 4 vCPUs (AMD EPYC).", "ωB97X-D3(BJ) relaxations and vibrations, and single points in four functionals, in PySCF (7 atoms): 4,026 s on 16 vCPUs (AMD EPYC).", "search for a reaction's path, with the learned potential OrbMol-v2, 2 runs (12 atoms): 278 to 481 s each on 16 vCPUs (Intel Xeon).", "ωB97X-D3(BJ) saddle search and vibrations, and single points in four functionals, in PySCF (12 atoms): 4,211 s on 8 vCPUs (AMD EPYC).", "CCSD(T) in a triple-zeta basis, and MP2 in that and a quadruple-zeta one, in PySCF (12 atoms): 4,373 s on 32 vCPUs (AMD EPYC).", "CCSD(T) in a triple-zeta basis, and MP2 in that and a quadruple-zeta one, in PySCF, 2 runs (7 to 10 atoms): 2,144 to 2,878 s each on 16 vCPUs (AMD EPYC, Intel Xeon).", "CCSD(T) in a triple-zeta basis, and MP2 in that and a quadruple-zeta one, in PySCF, 2 runs (2 to 5 atoms): 5 to 7 s each on 4 vCPUs (AMD EPYC)."]}